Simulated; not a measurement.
{"reaction": "RuH2(PF3)4 + CH3 → RuH(PF3)4 + CH4", "what": "Abstraction in the gas: CH3 takes H from Ru.", "about": "One reaction of two uncharged molecules in the gas. The first is a precursor for atomic layer or chemical vapour deposition, a fragment of one or the product of its earlier exchanges, and the other a co-reactant, etchant, by-product or radical that it may meet. Such reactions run where doses overlap, and are only analogues of those on a surface. The reaction was listed by rule, so the same pair may react faster in another way, and its molecules may never have been made. Each is taken as a monomer, though some, such as BH3 and many of Al's, dimerise. Formulas show which atoms are joined, and no multiple bonds.", "method": {"program": "PySCF 2.15.1, in Gaussian basis sets with density fitting. Elements beyond Kr have scalar-relativistic core potentials, and lighter ones no relativity.", "search": "The learned potential OrbMol-v2 searched each molecule's shapes, conformers and spins. It sought the path from random guesses with the bonds half made, and by drawing the free molecules together, and followed each saddle down on both sides. Isomers of one complex are taken to interconvert freely.", "structures": "The lowest few forms of each molecule and the lowest path's saddles were relaxed in ωB97X-D3(BJ), in def2-TZVP with def2-SVP on C and H. So were that path's intermediates, and the reactants' complex and the deepest one where the potential binds them by over 34 kJ/mol, in one whole spin. That functional also gave the harmonic vibrations (by finite differences), the dipoles, the Mayer bond orders and the Hirshfeld charges, whose free atoms are spherical, spin-restricted Hartree–Fock ones.", "energies": "Single points on those structures in def2-TZVPD, with no counterpoise correction. ωB97M-V is the main method, and each molecule has the spin that is lowest in it. Open shells are unrestricted, and so is a singlet saddle, pair's complex or molecule with a partly filled d shell, where ωB97X-D3(BJ) finds that lower. Those states were tested for stability only in that functional, from which the others start. The d⁰ molecules of Cr, Ru and Os were tested too, unless a doubt says otherwise, but are taken as open shells only where all four functionals prefer that by 8 kJ/mol or more, since exact exchange favours it. Other singlet molecules are restricted and untested. r²SCAN has no exact exchange, and usually puts barriers too low. Spin–orbit coupling is left out, but for the levels of free O, OH and halogen atoms, which are from separate first-order PBE0 runs in our DFT code.", "thermal_terms": "Ideal gases at 1 bar, of rigid rotors with unscaled harmonic vibrations, each in one conformer. The entropy of modes under about 100 cm⁻¹ is damped by Grimme's formula. All the methods share these terms.", "rates": "Transition-state theory from the free reactants over each saddle, with Eckart's tunnelling. That is in series with their meeting, as hard spheres 5 Å across, and with the products' parting, by detailed balance with such a meeting (or for a single product, with its falling apart at kT/h). They're forward rates, in the limit of high pressure, with any complex in a steady state. An error of 10 kJ/mol changes one eightfold at 300 °C. The shared entropies' error can be tenfold too, and isn't in the spread."}, "known_errors": ["Against measurements on small molecules, ωB97M-V missed three of our five marks. Its reaction enthalpies are off by 7 kJ/mol on average (8%) in 27 cases with no transition metal, which passed, and by 20 (24%) in 14 with one, which missed. Its 16 rates of abstraction are off threefold on average, which passed. Its 12 other rates are off twentyfold, and their changes between like cases by 106%, which missed. The worst are its only two of transition metals: Ti(NMe2)4 with NH3 is ten million times too slow, for no known reason, and Fe(CO)4 with H2, which changes spin, 20,000 times too fast. Its 20 activation energies are off by 7 kJ/mol (42%), which missed. In that order CCSD(T), which lacks that Ti case, is off by 6%, 16%, elevenfold, eightfold and 21%. Four more cases have no calculated rate. Nearly all the rates are of silanes and germanes, and none is of Mo, W, Ru, Rh or Ir, nor of an exchange between centres, a silylation, an addition to an oxo or a transfer of O.", "In 47 random cases with a rate, most of them small, a separate search from other random starts gave one over ten times higher in 1 (2%), by 300,000 times, and over ten times lower in 2.", "DFT refines only the potential's lowest saddle for a stage, unless that fails. "], "molecules": {"RuH2(PF3)4": {"spin": "singlet", "reacting_bonds": ["Ru–H 1.63 Å, order 0.80"], "charges_e": ["Ru -0.03"], "dipole_D": 0.09, "symmetry_number": 2}, "CH3": {"spin": "doublet", "dipole_D": 0.0, "symmetry_number": 6}, "RuH(PF3)4": {"spin": "doublet", "charges_e": ["Ru -0.03"], "dipole_D": 0.43, "symmetry_number": 1}, "CH4": {"spin": "singlet", "reacting_bonds": ["C–H 1.10 Å, order 1.00"], "dipole_D": 0.0, "symmetry_number": 12}}, "reaction_enthalpy_at_298_K_kJ_mol": {"ωB97M-V": -113.5, "PW6B95-D3(BJ)": -128.0, "PBE0-D3(BJ)": -119.8, "r²SCAN-D4": -106.9, "range": "21.1 kJ/mol, 18% of their mean size", "signs": "agree"}, "of_which_zero_point_kJ_mol": 17.4, "reaction_entropy_at_298_K_J_mol_K": -4.6, "ωB97M-V_reaction_free_energy_at_1_bar_kJ_mol": {"100 °C": -111.6, "200 °C": -110.7, "300 °C": -109.6, "400 °C": -108.3}, "paths": [{"whole_spin": "doublet", "tries": 80, "path": "The lowest found. A lower one may exist.", "stages": [{"saddle_between": "the reactants' complex and the products' complex, by descents in DFT", "imaginary_mode_cm-1": "208i", "enthalpy_over_the_free_reactants_at_298_K_kJ_mol": {"ωB97M-V": 1.1, "PW6B95-D3(BJ)": -4.6, "PBE0-D3(BJ)": -7.0, "r²SCAN-D4": -5.5, "range": "8.1 kJ/mol, of values near zero", "signs": "too near zero to tell"}, "of_which_zero_point_kJ_mol": 3.4, "entropy_at_298_K_J_mol_K": -125.8, "parting": ["Ru–H 1.67 Å, order 0.68"], "forming": ["C–H 1.92 Å, order 0.18"], "charge_on_the_first_reactants_atoms_e": -0.02, "spin_on_them": 0.19, "structure_Å": "Ru 0.00 0.00 0.00; F 3.17 -0.81 0.43; P 2.06 -0.47 -0.61; F 2.30 -1.66 -1.59; F 2.83 0.63 -1.40; F -1.61 2.67 -0.79; P -1.79 1.27 -0.14; F -2.59 1.71 1.12; F -2.99 0.77 -1.00; F -0.52 0.84 3.11; P 0.15 -0.24 2.20; F 1.57 -0.22 2.86; F -0.41 -1.51 2.92; F -0.21 -3.27 0.02; P -0.94 -1.96 -0.45; F -1.20 -2.38 -1.93; F -2.36 -2.28 0.12; H 0.72 1.48 0.28; H -0.01 0.41 -1.58; C 1.58 3.14 0.70; H 0.77 3.58 1.29; H 1.71 3.46 -0.33; H 2.45 2.74 1.24"}], "lowest_complexes_found": [{"what": "the reactants' complex", "enthalpy_over_the_free_reactants_at_298_K_kJ_mol": {"ωB97M-V": -3.7, "PW6B95-D3(BJ)": -4.9, "PBE0-D3(BJ)": -4.3, "r²SCAN-D4": -3.3, "range": "1.6 kJ/mol, of values near zero", "signs": "agree"}, "entropy_at_298_K_J_mol_K": -86.6, "parting": ["Ru–H 1.63 Å, order 0.77"], "forming": ["C–H 2.64 Å, order 0.02"], "charge_on_the_first_reactants_atoms_e": -0.01, "spin_on_them": 0.05}]}], "rates": {"°C": [100, 200, 300, 400], "log10_rate_constant_cm3_per_molecule_and_s": {"ωB97M-V": [-13.3, -13.1, -13.1, -13.0], "PW6B95-D3(BJ)": [-12.5, -12.5, -12.5, -12.5], "PBE0-D3(BJ)": [-12.1, -12.3, -12.3, -12.3], "r²SCAN-D4": [-12.3, -12.4, -12.5, -12.5], "range": [1.2, 0.8, 0.8, 0.7]}, "ωB97M-V_log10_chance_per_collision": [-4.0, -4.0, -3.9, -3.9], "ωB97M-V_limited_at_300_°C_by": "a saddle", "ωB97M-V_tunnelling_factor_at_the_highest_saddle": [1.0, 1.0, 1.0, 1.0]}, "doubts": ["Some of these results are doubtful; see the notes after them."], "notes_on_the_results": {"doubts": ["Its highest saddle lies below the free reactants in electronic energy, where transition-state theory overstates the rate."]}, "run_times": ["search over shapes, conformers and spins, with the learned potential OrbMol-v2, 4 runs (4 to 19 atoms): 9 to 60 s each on 4 vCPUs (AMD EPYC, Intel Xeon).", "ωB97X-D3(BJ) relaxations and vibrations, and single points in four functionals, in PySCF, 2 runs (18 to 19 atoms): 6,069 to 13,143 s each on 32 vCPUs (AMD EPYC).", "ωB97X-D3(BJ) relaxations and vibrations, and single points in four functionals, in PySCF, 2 runs (4 to 5 atoms): 15 to 17 s each on 4 vCPUs (AMD EPYC).", "search for a reaction's path, with the learned potential OrbMol-v2 (23 atoms): 556 s on 16 vCPUs (AMD EPYC).", "ωB97X-D3(BJ) single points along a path, and a saddle search from its top, in PySCF (23 atoms): 53,369 s on 32 vCPUs (Intel Xeon).", "ωB97X-D3(BJ) relaxation of a complex, its vibrations, and single points in four functionals, in PySCF (23 atoms): 10,764 s on 32 vCPUs (AMD EPYC)."]}